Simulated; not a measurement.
{"formula": "SrAg2F8", "space_group": "I-4", "property": "effective masses", "method": {"name": "r²SCAN without spin–orbit coupling or phonons, as the bare bands' conductivity masses, averaged over each edge's carriers at 300 K", "program": "The DFT code and BoltzTraP2 26.3.1"}, "notes": ["A carrier's mass is the harmonic mean over directions.", "The distance to the next band is the least at one k-point, among the states within 0.1 eV of the edge.", "Values are capped at 50 mₑ. A heavier mass is only rough, and the interpolation's noise can make it far too light.", "Coordinates of k are in the reciprocal axes of the conventional cell.", "The remaining notes are on the crystal's structure and ground state.", "In our tests on oxides and fluorides of Cu or Ag that is beyond divalent, the gap in r²SCAN was typically 45 to 65% narrower than HSE06's, which may itself be too wide."], "caution": "Some of these results are doubtful; see the notes after them.", "structure": {"cell": {"a": 9.477, "c": 7.019}, "sites": [["Ag", "8g", 0.1615, 0.2213, 0.618], ["Sr", "2a", 0, 0, 0], ["Sr", "2c", 0, 0.5, 0.25], ["F", "8g", 0.0217, 0.8359, 0.7089], ["F", "8g", 0.0435, 0.7674, 0.2894], ["F", "8g", 0.0939, 0.4021, 0.5458], ["F", "8g", 0.1557, 0.233, 0.014]], "relaxed_in": "r²SCAN", "starting_structure": "a guess, made by putting other elements into another crystal's structure, and relaxing or resizing it with learned potentials"}, "values": {"electron_mass_mₑ": 16, "electron_masses_by_direction_mₑ": {"in the ab plane": 12, "along c": "over 50"}, "electron_density_of_states_mass_mₑ": 16, "effective_density_of_conduction_states_at_300_K_per_cm3": 1.6e+21, "conduction_bottom_at": "zone-boundary point k = (0.5, 0.5, 0)", "distance_to_the_next_conduction_band_eV": 0.01, "hole_mass_mₑ": 29, "hole_masses_by_direction_mₑ": {"in the ab plane": 26, "along c": 35}, "hole_density_of_states_mass_mₑ": 27, "effective_density_of_valence_states_at_300_K_per_cm3": 3.5e+21, "valence_top_at": "zone-boundary point k = (0.5, 0.5, 0)", "distance_to_the_next_valence_band_eV": 0.0}, "ground_state": {"method": "r²SCAN", "program": "dft", "energy_above_hull_meV_per_atom": 0, "magnetic_order": "none"}, "notes_on_the_results": {"notes": ["Electrons, whose edge lies at the zone-boundary point k = (0.5, 0.5, 0): 11.6 mₑ in the ab plane and 65 along c, with a harmonic mean of 16.0. Their density-of-states mass, with all bands and valleys, is 15.7 mₑ. At the edge's own wavevector, the next band lies 0.12 eV higher. Among the states within 0.1 eV of the edge, that vertical distance falls to about 0.01 eV.", "The gap of these bands, 2.21 eV, is well under HSE06's with spin–orbit coupling, 3.77, so their edges may be other states than the real ones, or have other shapes."], "on_the_method": {"known_error": "We have no test on bands as narrow as its electrons' and holes', whose masses depend strongly on the functional, and whose real carriers often hop as small polarons."}}, "run_times": {"this_property": ["r²SCAN single point with band energies, 5 runs (22 atoms, 32 k-points): from 11 s (bands at 31 k-points) to 79 s (bands at 320 k-points) on 16 vCPUs (AMD EPYC), summing to 3.5 min.", "BoltzTraP2, band interpolation and Boltzmann transport (22 atoms, 16 bands, 224 irreducible k-points): 9 s on 4 vCPUs (AMD EPYC).", "Together these used 57 vCPU-minutes."]}}